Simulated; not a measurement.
{"formula": "BaAg3Ge", "space_group": "I4mm", "property": "Bader charges", "method": {"name": "r²SCAN, with Bader's analysis of the density", "program": "our DFT code", "known_error": "In our tests on over 100 crystals, our DFT code's and VASP's mean charges of an element differed by 0.01 e in the median, and by about 0.3 e at most, in perchlorates, where our DFT code's match a calculation with all the electrons."}, "notes": ["A Bader charge is not an oxidation state: in a salt it's usually smaller, and in an alloy it also counts how the atoms share the space.", "Our own script averages the atoms' charges, and gives any maximum of the density on a bond between two like atoms of a non-metal or metalloid to those atoms.", "Electrons between the atoms, as in an electride, count as an atom's unless the density has a maximum there."], "values": {"mean_charges_e": {"Ba": 1.31, "Ag": -0.31, "Ge": -0.37}, "mean_basin_volumes_Å3": {"Ba": 26.9, "Ag": 23.3, "Ge": 22.6}}, "structure": {"cell": {"a": 4.834, "c": 10.232}, "sites": [["Ba", "2a", 0, 0, 0], ["Ag", "2a", 0, 0, 0.3855], ["Ag", "4b", 0, 0.5, 0.2401], ["Ge", "2a", 0, 0, 0.6434]], "relaxed_in": "r²SCAN", "starting_structure": "a guess, made by putting other elements into another crystal's structure, and relaxing or resizing it with learned potentials"}, "ground_state": {"method": "r²SCAN", "program": "our DFT code", "energy_above_hull_meV_per_atom": 60, "magnetic_order": "none"}, "run_times": {"this_property": ["Our DFT code, r²SCAN single point with Bader charges (5 atoms, 800 k-points): 18 s on 4 vCPUs (AMD EPYC)."]}}